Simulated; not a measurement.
{"formula": "Sr6PdZn5", "space_group": "Cmmm", "property": "Bader charges", "method": {"name": "r²SCAN, with Bader's analysis of the density", "program": "our DFT code", "known_error": "In our tests on over 100 crystals, our DFT code's and VASP's mean charges of an element differed by 0.01 e in the median, and by about 0.3 e at most, in perchlorates, where our DFT code's match a calculation with all the electrons."}, "notes": ["Sites are numbered by element in the order of the structure's list, and are given only where an element's atoms differ by 0.05 e or more.", "A Bader charge is not an oxidation state: in a salt it's usually smaller, and in an alloy it also counts how the atoms share the space.", "Our own script averages the atoms' charges, and gives any maximum of the density on a bond between two like atoms of a non-metal or metalloid to those atoms.", "Electrons between the atoms, as in an electride, count as an atom's unless the density has a maximum there."], "structure": {"cell": {"a": 5.446, "b": 16.339, "c": 7.694}, "sites": [["Sr", "4k", 0, 0, 0.2418], ["Sr", "8n", 0, 0.3369, 0.2467], ["Pd", "2b", 0.5, 0, 0], ["Zn", "2c", 0.5, 0, 0.5], ["Zn", "4i", 0, 0.1745, 0], ["Zn", "4j", 0, 0.1665, 0.5]], "relaxed_in": "r²SCAN", "starting_structure": "a guess, made by putting other elements into a known structure and scaling its cell"}, "values": {"mean_charges_e": {"Sr": 1.24, "Pd": -1.63, "Zn": -1.16}, "charges_of_unlike_sites_e": {"Zn1": -1.13, "Zn2": -1.15, "Zn3": -1.19}, "mean_basin_volumes_Å3": {"Sr": 21.5, "Pd": 38.0, "Zn": 35.0}}, "ground_state": {"method": "r²SCAN", "program": "our DFT code", "energy_above_hull_meV_per_atom": 78, "magnetic_order": "none"}, "notes_on_the_results": {"notes": ["The remaining notes are on the crystal's structure and ground state.", "The crystal's relaxation began in space group P2/m with 12 atoms in the primitive cell, and ended within 0.03 Å of the higher symmetry of space group Cmmm."]}, "run_times": {"this_property": ["Our DFT code, r²SCAN single point with Bader charges (12 atoms, 270 k-points): 18 s on 16 vCPUs (AMD EPYC)."]}}